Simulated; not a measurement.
{"formula": "Fr3LuF6", "space_group": "I4/m", "property": "orbital make-up of the electronic states", "method": {"name": "r²SCAN, with Löwdin's projections of the states", "program": "our DFT code", "known_error": "In our tests on 61 crystals, our DFT code and VASP agreed within 0.05 eV on a centre and 1 point on a share nine times in ten, but another choice of orbitals often changes a share by 10 to 60% of itself, and typically moves a centre by 0.1 eV, or by 0.3 for an early metal's d and 0.7 for a metal's p."}, "notes": ["Our DFT code projects the states on free atoms' orbitals, made orthogonal by Löwdin's method, and our own script averages over energy, so counts and shares are approximate.", "A shell's centre is the mean energy of the middle 80% of its filled states, over all its element's atoms, and its marks are the means around their 10% and 90% points. Its count includes its share of the bonds, so a formally empty shell has one too.", "What a shell has below the lowest energy that is counted, as in the 2s bands of N, O and F, is left out, so its count can be short.", "Energies are from the valence-band top, and states are counted down to −12 eV. A shell may have gaps between its marks, so its centre is a mean and needn't be a level. Weight in a distant band can pull a mark far out, and the centre too.", "The shares of the highest filled and the lowest empty state are means over any states that are degenerate with them. Those within 0.3 eV can differ, since a flatter band nearby can outweigh that state.", "The d shell of Lu is wide enough to take in part of the neighbours' states, so its weight in the filled states can be too high.", "r²SCAN puts Lu's filled 4f levels too high, so their centre is too shallow, and their share of the highest filled states can be too high.", "These states are calculated without spin–orbit coupling, which would split Lu 4f.", "The remaining notes are on the crystal's structure and ground state.", "Rough estimates, from structures that learned potentials relaxed, put some other structures of this formula higher, and DFT didn't calculate them.", "Nearly all the compounds of Fr from which the hull is built are copies of like elements' compounds, so a missing competing phase is likelier than usual.", "r²SCAN puts Lu's filled 4f levels above fluorine's 2p band, so a fluoride's gap can be too narrow in r²SCAN. In our tests two Lu fluorides' gaps lay 1.2 to 1.3 eV under those with Y in place of Lu, against 0.2 to 0.3 in HSE06.", "The gap of a halide in r²SCAN is typically 25 to 35% too narrow, by our tests.", "With spin–orbit coupling a gap in r²SCAN is usually too narrow, so it needn't be nearer the real one than the gap without."], "caution": "Some of these results are doubtful; see the notes after them.", "values": {"filled_shells": {"Lu 5d": {"electrons_per_atom": 1.0, "centre_eV": -2.38, "lower_mark_eV": -4.2, "upper_mark_eV": -2.0}, "Lu 4f": {"electrons_per_atom": 14.0, "centre_eV": -0.3, "lower_mark_eV": -1.3, "upper_mark_eV": 0.0}, "F 2p": {"electrons_per_atom": 5.7, "centre_eV": -1.82, "lower_mark_eV": -2.9, "upper_mark_eV": -1.0}}, "shares_within_0.3_eV_of_the_valence_band_top_percent": {"Lu 4f": 83, "F 2p": 16, "the rest": 1}, "shares_within_0.3_eV_of_the_conduction_band_bottom_percent": {"F 2p": 1, "the rest": 99}, "shares_of_the_highest_filled_state_percent": {"Lu 4f": 75, "F 2p": 23, "the rest": 2}, "shares_of_the_lowest_empty_state_percent": {"the rest": 100}}, "structure": {"cell": {"a": 6.91, "c": 10.197}, "sites": [["Fr", "2a", 0, 0, 0], ["Fr", "4d", 0, 0.5, 0.25], ["Lu", "2b", 0, 0, 0.5], ["F", "4e", 0, 0, 0.2899], ["F", "8h", 0.2208, 0.3679, 0]], "relaxed_in": "r²SCAN", "starting_structure": "a guess, made by putting other elements into another crystal's structure, with its cell estimated from like compounds, by learned potentials and a fit to DFT's volumes"}, "ground_state": {"method": "r²SCAN", "program": "our DFT code", "energy_above_hull_meV_per_atom": 0, "magnetic_order": "none"}, "notes_on_the_results": {"notes": ["The rest of the states lies in shells that aren't named, such as most elements' outer s, or in no orbital, as between the atoms. At the conduction-band bottom it is so large that the named shells are a poor description. Most metals' empty p shells aren't projected on, so their neighbours' counts and shares take in part of that weight."]}, "run_times": {"this_property": ["Our DFT code, r²SCAN single point with density of states (10 atoms, 5×5×5 k-mesh, 11×11×11 k-mesh for the density of states): 15 s on 16 vCPUs (AMD EPYC)."]}}